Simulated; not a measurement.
{"material": "Pa-3 PdSb₂(100) on P2₁/c ZrO₂(11-1)", "family": "metals on semiconductors and insulators", "design": {"substrate": "ZrO2", "film": "PdSb2", "fit": 1}, "method": "One abrupt interface between two stoichiometric slabs in vacuum, at 0 K, with the film strained to the substrate. Indices are on the axes of each space group's standard setting. Each crystal was relaxed beforehand in r²SCAN+rVV10 in VASP. The learned potential PET-MAD ranked its faces and endings, and with D3 chose the arrangement, and but for magnetic metals and some other magnets set the film's thinning and inner displacements and each slab's far face, which DFT holds as they are. r²SCAN+rVV10 in our DFT code (PAW, 480 eV, dipole correction) relaxed up to 6 Å on each side of the interface, and the same atoms of each slab alone, for up to three pairs of endings. The values are those of the pair with the highest work of separation less the cost of its two cuts, which is the potential's less what the bare slabs gain in DFT. Band edges are those of the unstrained bulk crystals in HSE06, plus any spin–orbit shift from r²SCAN in VASP, lined up by the atoms' potentials in each slab's middle, and followed to the interface along any field there.", "check_against_measurements": {"summary": "The barriers were compared with published measurements on 249 pairs, whatever face was measured and with a pair's two barriers related by its measured gap, and were 0.45 eV off for electrons and 0.53 for holes (root mean square), with the largest misses on wide gaps. Their differences between two substrates under one metal beat predicting none, though for electrons only narrowly without the gaps of over 5 eV, but those between two metals on one substrate didn't: they were 0.44 eV off against 0.38, though 70% of those measured at 0.2 eV or more had the right sign. The works were compared with those of 62 pairs, mostly from liquid drops on ceramics or glass and then raised by 28% (the median by which the solid metals' calculated surface energies exceed their liquids' measured surface tensions), and were 0.76 J/m² too high on average, most of all on nitrides, SiC and diamond, and their differences were worse than predicting none (1.04 against 0.54 J/m²). The dipole is unchecked. Where two metals' barriers were calculated to differ by 0.65 eV or more, the measured difference was typically a third of that, so a ranking of metals is the calculation's, and may not hold in real contacts. The 25 electron barriers that were calculated at 0.6 eV or less, with 1.5 eV or more for holes, were 0.5 eV too low on average. About a fifth of the library was added after this comparison: most of its magnets, ordered alloys and semimetals, every crystal of over 24 atoms, and those with Pr, Nd or a noble gas. Eleven electron barriers with those metals, seven of them Cr's, were then 0.77 eV off, or 0.43 without Cr on BN, which was 2.2 eV too low. Three more were stopped unfinished.", "properties": {"electron barrier": {"bar": "missed, with an error in a change of substrate of 0.63 eV, against a bar of 0.40 and 1.31 for predicting no change", "least_change_taken_as_resolved": "0.65 eV"}, "hole barrier": {"bar": "missed, with an error in a change of substrate of 0.80 eV, against a bar of 0.40 and 1.71 for predicting no change", "least_change_taken_as_resolved": "0.8 eV"}}, "failed": {"a barrier's change between two metals on one substrate": "an error of 0.44 eV, against a bar of 0.40 and 0.38 for predicting no change", "work of separation": "an error in a change of 1.04 J/m², against a bar of 0.45 and 0.54 for predicting no change"}}, "known_limit": "Against measurements of liquid metals on crystals with a gap, this method's works of separation did worse than predicting no change. They are those of ideal, clean faces, and can be many times the measured ones, above all on diamond, SiC and nitrides.", "warnings": ["Nothing tests how far the two crystals would react in time, or whether this interface could be grown. Other faces, endings or oxygen contents can give very different values."], "substrate": {"formula": "ZrO2", "space_group": "P2_1/c", "lattice_lengths_A": [5.141, 5.22, 5.318], "face": "(11-1)", "cells_in_the_ending": 1, "outer_planes_before_relaxing": "O, O₂ at 0.5 Å, Zr₂O at 1.0 Å, Zr₂O at 1.4 Å", "on_the_relaxed_bare_face": "each element's outermost atom lies at a depth of 0.0 Å for O and 0.9 Å for Zr", "hse06_gap_eV": 5.2, "r2scan_rvv10_gap_without_spin_orbit_coupling_eV": 4.13, "spin_orbit_coupling_included": true, "bare_ionisation_energy_eV": 7.84, "bare_electron_affinity_eV": 2.64}, "film": {"formula": "PdSb2", "space_group": "Pa-3", "lattice_lengths_A": [6.495, 6.495, 6.495], "face": "(100)", "cells_in_the_ending": 1, "outer_planes_before_relaxing": "Sb₂, Pd₂ at 0.8 Å, Sb₂ at 1.6 Å", "on_the_relaxed_bare_face": "each element's outermost atom lies at a depth of 0.0 Å for Sb and 0.9 Å for Pd", "note": "The lattice lengths are the unstrained crystal's, and the bare levels the strained film's.", "bare_work_function_eV": 4.55}, "fit": "2 cells of PdSb₂(100) on 2 of ZrO₂(11-1), with [010] along [101], in 89.0 Å² and 192 atoms; the film is strained by +4.6% and +0.8% in the plane and −2.1% along its normal", "values": {"electron_barrier_eV": 1.7, "hole_barrier_eV": 3.5, "work_of_separation_J_per_m2": 0.52, "shortest_distance_across_A": 2.07, "interface_dipole_eV": 0.21}, "standard_errors": {}, "definitions": {"electron_barrier_eV": "The substrate's conduction edge less the Fermi level.", "hole_barrier_eV": "The Fermi level less the substrate's valence edge.", "work_of_separation_J_per_m2": "The energy to part the interface into two relaxed slabs, with the film still strained.", "shortest_distance_across_A": "The shortest distance between an atom of the substrate and one of the film.", "interface_dipole_eV": "How far joining raises the film's levels against the substrate's, from where a common vacuum level puts them."}, "search": ["the learned potential PET-MAD, with D3's dispersion, relaxed 32 placings, and has a work of separation of 0.61 J/m² for this one", "ZrO₂ ends, before relaxing and in one cell of its face, in O, O₂ at 0.5 Å, Zr₂O at 1.0 Å, Zr₂O at 1.4 Å", "PdSb₂ ends, before relaxing and in one cell of its face, in Sb₂, Pd₂ at 0.8 Å, Sb₂ at 1.6 Å"], "other_endings": [], "bonding": "shortest distance across 2.07 Å (Sb–O, the film's atom first); contacts within 1.17 times their covalent radii and 0.7 Å of both atoms' shortest: Sb–O 1.1 per nm² at 2.07 Å, Sb–Zr 3.4 per nm² at 3.16–3.33 Å", "structure": {"cell_A": [[6.774, 0.0, 0.0], [-0.273, 13.133, 0.0], [0.0, 0.0, 44.8]], "symbols": "O O O Zr O Zr Zr O Zr O O O O O O Zr O Zr Zr O Zr O O O O O O Zr O Zr Zr O Zr O O O O O O Zr O Zr Zr O Zr O O O O O O Zr O Zr Zr O Zr O O O O O O Zr O Zr Zr O Zr O O O O O O Zr O Zr Zr O Zr O O O O O O Zr O Zr Zr O Zr O O O O O O Zr O Zr Zr O Zr O O O O O O Zr O Zr Zr O Zr O O O O O O Zr O Zr Zr O Zr O O O O O O Zr O Zr Zr O Zr O O O Sb Sb Pd Pd Sb Sb Sb Sb Pd Pd Sb Sb Sb Sb Pd Pd Sb Sb Sb Sb Pd Pd Sb Sb Sb Sb Pd Pd Sb Sb Sb Sb Pd Pd Sb Sb Sb Sb Pd Pd Sb Sb Sb Sb Pd Pd Sb Sb", "substrate_atoms": 144, "positions_from_the_learned_potential_A": [[4.4, 2.14, 7.05], [1.41, 1.27, 7.5], [6.15, 4.51, 7.59], [6.16, 2.23, 7.94], [6.01, 0.11, 7.98], [4.51, 5.89, 8.22], [1.16, 5.18, 8.5], [3.12, 4.3, 8.2], [3.01, 2.24, 8.48], [3.23, 0.07, 9.01], [1.01, 3.2, 9.2], [4.98, 2.36, 9.55], [4.26, 6.18, 10.19], [1.47, 5.46, 10.58], [2.77, 2.03, 10.77], [6.24, 6.39, 11.12], [6.05, 4.34, 11.27], [1.25, 3.4, 11.35], [4.73, 2.78, 11.54], [6.7, 1.85, 11.67], [2.96, 6.4, 11.81], [3.22, 4.19, 12.13], [4.5, 0.75, 12.32], [4.93, 6.53, 12.69], [1.03, 3.82, 13.38], [4.98, 3.03, 13.76], [2.74, 6.17, 13.95], [2.99, 3.96, 14.28], [2.79, 1.92, 14.43], [4.75, 1.02, 14.54], [1.48, 0.35, 14.7], [-0.09, 6.01, 14.81], [6.49, 3.98, 14.96], [-0.03, 1.76, 15.29], [4.5, 4.9, 15.48], [1.68, 4.11, 15.86], [4.55, 1.4, 16.55], [1.73, 0.62, 16.92], [6.26, 3.75, 17.11], [6.51, 1.54, 17.44], [2.79, 6.07, 17.6], [4.75, 5.17, 17.71], [1.48, 4.5, 17.87], [3.44, 3.6, 17.97], [3.24, 1.56, 18.13], [-0.03, 5.91, 18.46], [1.25, 2.48, 18.65], [5.2, 1.7, 19.03], [4.55, 5.55, 19.71], [1.71, 4.76, 20.09], [3.01, 1.32, 20.29], [6.5, 5.69, 20.59], [6.31, 3.67, 20.81], [1.5, 2.74, 20.86], [4.98, 2.11, 21.04], [0.16, 1.18, 21.12], [3.22, 5.7, 21.28], [3.47, 3.5, 21.63], [4.76, 0.07, 21.88], [5.16, 5.95, 22.19], [1.32, 3.04, 22.88], [5.21, 2.32, 23.24], [2.98, 5.46, 23.41], [3.22, 3.26, 23.89], [3.14, 1.2, 24.28], [5.08, 0.31, 23.94], [4.95, 6.2, 24.16], [0.17, 5.32, 24.14], [0.03, 3.29, 24.44], [0.17, 1.02, 24.68], [4.78, 4.28, 24.89], [1.86, 3.46, 25.38], [0.88, 8.71, 7.05], [4.66, 7.84, 7.5], [2.62, 11.07, 7.59], [2.64, 8.8, 7.94], [2.48, 6.68, 7.98], [0.99, 12.46, 8.22], [4.41, 11.75, 8.5], [6.37, 10.86, 8.2], [6.26, 8.8, 8.48], [6.48, 6.64, 9.01], [4.26, 9.76, 9.2], [1.45, 8.93, 9.55], [0.74, 12.74, 10.19], [4.72, 12.02, 10.58], [6.02, 8.6, 10.77], [2.72, 12.96, 11.12], [2.53, 10.91, 11.27], [4.5, 9.97, 11.35], [1.21, 9.34, 11.54], [3.17, 8.42, 11.67], [6.21, 12.96, 11.81], [6.47, 10.76, 12.13], [0.97, 7.32, 12.32], [1.4, 13.1, 12.69], [4.28, 10.39, 13.38], [1.46, 9.6, 13.76], [5.99, 12.74, 13.95], [6.24, 10.52, 14.28], [6.04, 8.49, 14.43], [1.23, 7.58, 14.54], [4.73, 6.92, 14.7], [3.16, 12.58, 14.81], [2.96, 10.54, 14.96], [3.22, 8.33, 15.29], [0.97, 11.47, 15.48], [4.93, 10.68, 15.86], [1.03, 7.97, 16.55], [4.98, 7.18, 16.92], [2.74, 10.32, 17.11], [2.99, 8.1, 17.44], [6.04, 12.64, 17.6], [1.23, 11.73, 17.71], [4.73, 11.07, 17.87], [-0.09, 10.16, 17.97], [6.49, 8.13, 18.13], [3.22, 12.48, 18.46], [4.5, 9.05, 18.65], [1.68, 8.26, 19.03], [1.03, 12.12, 19.71], [4.97, 11.35, 20.11], [6.25, 7.9, 20.27], [2.99, 12.26, 20.59], [2.78, 10.24, 20.76], [4.74, 9.31, 20.84], [1.47, 8.65, 21.01], [3.42, 7.75, 21.11], [6.5, 12.28, 21.29], [-0.05, 10.04, 21.61], [1.24, 6.64, 21.82], [1.7, 12.48, 22.23], [4.52, 9.71, 22.87], [1.72, 8.86, 23.19], [6.25, 11.97, 23.41], [6.56, 9.81, 23.75], [6.35, 7.8, 24.11], [1.53, 6.88, 23.97], [1.48, 12.75, 24.22], [3.5, 11.91, 24.45], [3.27, 9.81, 24.43], [3.38, 7.65, 24.79], [1.33, 10.71, 24.82], [5.19, 9.95, 25.38], [2.47, 8.95, 37.75], [3.78, 12.23, 37.72], [4.8, 9.92, 36.85], [1.7, 0.07, 36.85], [0.52, 10.76, 36.57], [5.84, 7.51, 36.57], [2.51, 8.29, 34.81], [3.85, 11.56, 34.81], [5.1, 0.81, 34.03], [1.42, 10.65, 34.04], [0.51, 13.13, 33.31], [5.75, 9.86, 33.31], [2.34, 9.91, 31.6], [4.17, 0.04, 31.61], [4.81, 10.71, 30.89], [1.7, 0.9, 30.93], [0.48, 11.62, 30.15], [5.84, 8.26, 30.26], [2.45, 8.04, 28.43], [3.86, 11.3, 28.43], [4.98, 0.59, 27.96], [1.44, 10.44, 27.86], [0.35, 12.83, 27.3], [5.79, 9.56, 27.27], [2.61, 2.38, 37.75], [3.91, 5.66, 37.72], [4.94, 3.35, 36.85], [1.56, 6.64, 36.85], [0.66, 4.19, 36.57], [5.98, 0.94, 36.57], [2.65, 1.72, 34.81], [3.98, 4.99, 34.81], [4.96, 7.38, 34.03], [1.56, 4.09, 34.04], [0.64, 6.56, 33.31], [5.89, 3.3, 33.31], [2.49, 3.37, 31.62], [4.03, 6.6, 31.65], [4.95, 4.18, 30.92], [1.57, 7.43, 30.91], [0.69, 4.99, 30.08], [6.01, 1.8, 30.23], [2.51, 1.52, 28.42], [4.02, 4.81, 28.44], [4.97, 7.19, 27.87], [1.53, 3.98, 27.76], [0.62, 6.41, 27.02], [5.86, 2.96, 27.37]], "relaxed_positions_A": [[4.4, 2.14, 7.05], [1.41, 1.27, 7.5], [6.15, 4.51, 7.59], [6.16, 2.23, 7.94], [6.01, 0.11, 7.98], [4.51, 5.89, 8.22], [1.16, 5.18, 8.5], [3.12, 4.3, 8.2], [3.01, 2.24, 8.48], [3.23, 0.07, 9.01], [1.01, 3.2, 9.2], [4.98, 2.36, 9.55], [4.26, 6.18, 10.19], [1.47, 5.46, 10.58], [2.77, 2.03, 10.77], [6.24, 6.39, 11.12], [6.05, 4.34, 11.27], [1.25, 3.4, 11.35], [4.73, 2.78, 11.54], [6.7, 1.85, 11.67], [2.96, 6.4, 11.81], [3.22, 4.19, 12.13], [4.5, 0.75, 12.32], [4.93, 6.53, 12.69], [1.03, 3.82, 13.38], [4.98, 3.03, 13.76], [2.74, 6.17, 13.95], [2.99, 3.96, 14.28], [2.79, 1.92, 14.43], [4.75, 1.02, 14.54], [1.48, 0.35, 14.7], [-0.09, 6.01, 14.81], [6.49, 3.98, 14.96], [-0.03, 1.76, 15.29], [4.5, 4.9, 15.48], [1.68, 4.11, 15.86], [4.55, 1.4, 16.55], [1.73, 0.62, 16.92], [6.26, 3.75, 17.11], [6.51, 1.54, 17.44], [2.79, 6.07, 17.6], [4.75, 5.17, 17.71], [1.48, 4.5, 17.87], [3.44, 3.6, 17.97], [3.24, 1.56, 18.13], [-0.03, 5.91, 18.46], [1.25, 2.48, 18.65], [5.2, 1.7, 19.03], [4.55, 5.55, 19.71], [1.71, 4.76, 20.08], [3.01, 1.33, 20.29], [6.5, 5.69, 20.61], [6.3, 3.66, 20.8], [1.5, 2.74, 20.88], [4.98, 2.11, 21.06], [0.17, 1.17, 21.12], [3.22, 5.69, 21.29], [3.47, 3.5, 21.62], [4.76, 0.05, 21.87], [5.16, 5.96, 22.19], [1.31, 3.03, 22.88], [5.2, 2.31, 23.23], [2.98, 5.46, 23.41], [3.21, 3.25, 23.91], [3.13, 1.19, 24.26], [5.07, 0.3, 23.96], [4.95, 6.19, 24.18], [0.17, 5.3, 24.1], [0.02, 3.27, 24.45], [0.17, 1.03, 24.66], [4.8, 4.26, 24.89], [1.85, 3.44, 25.37], [0.88, 8.71, 7.05], [4.66, 7.84, 7.5], [2.62, 11.07, 7.59], [2.64, 8.8, 7.94], [2.48, 6.68, 7.98], [0.99, 12.46, 8.22], [4.41, 11.75, 8.5], [6.37, 10.86, 8.2], [6.26, 8.8, 8.48], [6.48, 6.64, 9.01], [4.26, 9.76, 9.2], [1.45, 8.93, 9.55], [0.74, 12.74, 10.19], [4.72, 12.02, 10.58], [6.02, 8.6, 10.77], [2.72, 12.96, 11.12], [2.53, 10.91, 11.27], [4.5, 9.97, 11.35], [1.21, 9.34, 11.54], [3.17, 8.42, 11.67], [6.21, 12.96, 11.81], [6.47, 10.76, 12.13], [0.97, 7.32, 12.32], [1.4, 13.1, 12.69], [4.28, 10.39, 13.38], [1.46, 9.6, 13.76], [5.99, 12.74, 13.95], [6.24, 10.52, 14.28], [6.04, 8.49, 14.43], [1.23, 7.58, 14.54], [4.73, 6.92, 14.7], [3.16, 12.58, 14.81], [2.96, 10.54, 14.96], [3.22, 8.33, 15.29], [0.97, 11.47, 15.48], [4.93, 10.68, 15.86], [1.03, 7.97, 16.55], [4.98, 7.18, 16.92], [2.74, 10.32, 17.11], [2.99, 8.1, 17.44], [6.04, 12.64, 17.6], [1.23, 11.73, 17.71], [4.73, 11.07, 17.87], [-0.09, 10.16, 17.97], [6.49, 8.13, 18.13], [3.22, 12.48, 18.46], [4.5, 9.05, 18.65], [1.68, 8.26, 19.03], [1.03, 12.12, 19.71], [4.97, 11.35, 20.1], [6.25, 7.9, 20.27], [2.99, 12.26, 20.61], [2.78, 10.23, 20.76], [4.74, 9.31, 20.85], [1.47, 8.65, 21.02], [3.43, 7.75, 21.1], [6.49, 12.28, 21.3], [-0.05, 10.04, 21.62], [1.24, 6.62, 21.81], [1.7, 12.47, 22.23], [4.51, 9.71, 22.87], [1.72, 8.85, 23.19], [6.25, 11.97, 23.41], [6.55, 9.81, 23.77], [6.35, 7.78, 24.12], [1.52, 6.86, 23.99], [1.47, 12.75, 24.23], [3.5, 11.91, 24.46], [3.27, 9.79, 24.43], [3.37, 7.64, 24.78], [1.33, 10.7, 24.81], [5.18, 9.94, 25.37], [2.5, 9.04, 37.79], [3.81, 12.32, 37.76], [4.83, 10.01, 36.88], [1.73, 0.16, 36.88], [0.55, 10.85, 36.6], [5.87, 7.6, 36.6], [2.54, 8.38, 34.85], [3.87, 11.65, 34.85], [5.13, 0.9, 34.07], [1.45, 10.75, 34.08], [0.54, 13.22, 33.35], [5.78, 9.96, 33.34], [2.35, 9.99, 31.64], [4.18, 0.13, 31.62], [4.82, 10.8, 30.93], [1.72, 0.99, 30.96], [0.52, 11.71, 30.21], [5.91, 8.4, 30.28], [2.44, 8.06, 28.42], [3.86, 11.29, 28.47], [4.93, 0.59, 28.0], [1.42, 10.47, 27.92], [0.29, 12.8, 27.34], [5.78, 9.53, 27.31], [2.64, 2.48, 37.79], [3.94, 5.75, 37.76], [4.97, 3.45, 36.88], [1.59, 6.73, 36.88], [0.68, 4.28, 36.6], [6.01, 1.03, 36.6], [2.68, 1.81, 34.85], [4.01, 5.09, 34.85], [4.99, 7.47, 34.07], [1.58, 4.18, 34.08], [0.67, 6.66, 33.35], [5.91, 3.39, 33.34], [2.52, 3.45, 31.64], [4.09, 6.72, 31.66], [4.98, 4.27, 30.94], [1.62, 7.51, 30.95], [0.74, 5.1, 30.11], [6.02, 1.88, 30.27], [2.47, 1.55, 28.43], [4.04, 4.79, 28.45], [4.93, 7.17, 27.87], [1.55, 4.01, 27.78], [0.58, 6.39, 27.06], [5.89, 2.92, 27.45]], "largest_force_eV_per_A": 0.031}, "run_times": ["structure search with the learned potential PET-MAD and D3 (192 atoms): 374 s on 16 vCPUs (AMD EPYC).", "r²SCAN+rVV10 potentials and edges of a bulk crystal in our DFT code (12 atoms): 6 s on 16 vCPUs (AMD EPYC).", "HSE06 band edges of a bulk crystal in our DFT code (12 atoms): 7 s on 16 vCPUs (AMD EPYC).", "r²SCAN+rVV10 relaxation of a slab in our DFT code, 3 runs (48 to 192 atoms): 129 to 1,525 s each on 16 vCPUs (AMD EPYC, Intel Xeon).", "r²SCAN+rVV10 single point of a slab in our DFT code (192 atoms): 448 s on 60 vCPUs (AMD EPYC).", "r²SCAN+rVV10 single point of a slab in our DFT code, 2 runs (48 to 144 atoms): 90 to 354 s each on 16 vCPUs (AMD EPYC, Intel Xeon)."]}